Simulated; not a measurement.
{"property": "how strain changes a point defect's energies", "host": "zircon-type ZrSiO4", "formula": "ZrSiO4", "defect": "P on a site of Si paired with a vacancy of O", "symbol": "P_Si–v_O", "method": "Plane-wave PAW DFT, in a supercell of 180 sites with one k-point away from Γ, Gaussian smearing of 0.01 eV and no symmetry, at 0 K and without vibrations, dispersion or spin–orbit coupling. Each charge starts from its own lowest site, structure and spin, which a search of many sites, rebonded shapes and random moves had found in r²SCAN and HSE06, without strain and with an older build. HSE06 relaxed the atoms to 0.005 eV/Å without strain, and to 0.01 at each strain of the series. DD-r²SCAN and r²SCAN each moved the atoms again, without strain. Each method has its own lattice and elastic constants, and its cutoff's middle is 510 eV in HSE06, 570 eV in DD-r²SCAN and 570 eV in r²SCAN. DD-r²SCAN is a dielectric-dependent global hybrid on r²SCAN, whose 25.7% of exact exchange is the inverse of r²SCAN's optical permittivity. Each relaxed cell was searched for lower electronic states, with an open shell's net spin held. A strained one starts from the unstrained structure and magnetic order, so another form may come lower under strain. Dipoles come from the stress less the perfect supercell's, averaged over the defect's own symmetry. Charged formation energies have Kumagai and Oba's correction, with r²SCAN's static permittivity and its slope in the strain. Their dipoles take the band edge's own slope, in place of the program's estimated offset.", "known_error": "Against measurements, and as a share of their mean size, HSE06 missed the volumes of 12 dopants in Si, Ge, GaAs and diamond by 20% on average, the pressure shifts of 16 levels in Si, Ge, GaAs and InP by 19%, and the traceless dipoles of 6 defects in Si and diamond by 26%, with every clear sign right. Most of those levels' shifts are largely the band's own. No other host was checked, and so no oxide or nitride.", "definitions": "Strain and stress are positive in tension. The conventional cell's a lies along x and its b in the plane of x and y, and tensors are listed as xx, yy, zz, yz, xz and xy. The elastic dipole is minus the formation energy's slope in the strain, with the atoms' chemical potentials fixed. The relaxation volume is that energy's slope in the pressure, where 1 Å³ is 6.24 meV/GPa. It's the crystal's change of volume at a fixed number of sites. An atom's listed neighbours are only its nearest, and may leave out bonds that are over about a tenth longer. So these volumes and the series leave out the new site that a vacancy's atom may take elsewhere, which its formation volume and enthalpy would include. A charged defect's values depend on where its electrons go, and have the Fermi level tied to the valence band's top unless they name the conduction band. Where a strain splits either edge, dipoles and slopes take its mean, while the series takes the highest valence state and the lowest conduction one. Under biaxial strain the crystal is a film on the named plane with a free face, and under uniaxial stress a bar along the named direction with free sides, both by linear elasticity. Slopes are for the printed orientation under each equivalent plane or direction. The series takes at each sign the one that lowers the energy most, as if the defect could turn. Each charge is oriented and turned by itself, so the difference of two charges' printed slopes needn't be a level's. The values hold only for the printed form and its copies under the host's symmetry. Any form on an unlike site or along an unlike bond wasn't strained, though it can lie close in energy and have slopes of the other sign.", "notes": ["At the charge -1: Another spin lay close in the search, so the spin is uncertain.", "By the search it can also take the charge -3 and +3, at which it wasn't strained.", "All the methods share a supercell and k-point that needn't have the host's symmetry. Where an unpaired electron has nearly equal orbitals to choose from, that can pick one or turn the dipole."], "host_crystal": {"space_group": "I4_1/amd", "a_b_c_Å": {"HSE06": [6.616, 6.616, 5.966], "DD-r²SCAN": [6.585, 6.585, 5.952], "r²SCAN": [6.623, 6.623, 5.988]}, "volume_per_atom_Å3": {"HSE06": 10.88, "DD-r²SCAN": 10.75, "r²SCAN": 10.94}, "bulk_modulus_GPa": {"HSE06": 223, "DD-r²SCAN": 238, "r²SCAN": 223}, "elastic_constants_in_HSE06_GPa": {"C11": 415, "C12": 65, "C13": 156, "C33": 491, "C44": 111, "C66": 50}, "band_gap_eV": {"HSE06": 6.49, "DD-r²SCAN": 7.79, "r²SCAN": 5.24}, "gap_under_pressure_meV_per_GPa": {"HSE06": 27.5, "DD-r²SCAN": 26.8, "r²SCAN": 27.6}, "dipole_to_add_per_unit_charge_for_the_conduction_band_in_HSE06_eV": [6.3, 6.3, 5.6, 0.0, 0.0, 0.0]}, "states": [{"charge": 1, "net_spin_μB": 0, "structure_in_HSE06": {"point_group_within_0.1_Å": "m", "in_words": "One P has 3 O at 1.59 Å, and lies 0.19 Å from a site of Si, which in the perfect crystal has 4 neighbours at a mean 1.62 Å. A site of O, which in the perfect crystal has 3 neighbours at a mean 2.01 Å, is empty, with 1 P at 1.45 Å and 2 Zr at 2.22 to 2.35 Å from its middle.", "nearest_atoms_Å": ["P 0.00 0.52 0.50", "O 0.00 1.79 -0.46", "O -1.17 0.69 1.57", "O 1.17 0.70 1.57", "Zr 0.00 -2.71 -0.89", "Zr 0.00 0.75 -2.48"]}, "Bader_charges_and_volumes_in_HSE06": "P +2.39 e and 11.7 Å³; the perfect host's O -1.53 e and 13.3 Å³; the perfect host's Si +3.30 e and 2.8 Å³; the perfect host's Zr +2.81 e and 9.5 Å³", "elastic_dipole_eV": {"HSE06": [-5.4, -3.2, -9.4, -1.2, 0.0, 0.0], "DD-r²SCAN": [-5.5, -3.7, -10.1, -1.4, 0.0, 0.0], "r²SCAN": [-5.1, -3.4, -9.5, -1.3, 0.0, 0.0]}, "relaxation_volume_Å3": {"HSE06": -3.8, "DD-r²SCAN": -3.9, "r²SCAN": -3.8}, "relaxation_volume_with_the_Fermi_level_at_the_conduction_band_Å3": {"HSE06": 0.6, "DD-r²SCAN": 0.4, "r²SCAN": 0.6}, "slopes_of_the_formation_energy": {"meV_per_%_of_biaxial_strain": {"(0 0 1)": {"HSE06": 27, "DD-r²SCAN": 27, "r²SCAN": 24}}, "meV_per_%_of_strain_under_uniaxial_stress": {"[1 0 0]": {"HSE06": 24, "DD-r²SCAN": 22, "r²SCAN": 20}, "[0 1 0]": {"HSE06": 1, "DD-r²SCAN": 4, "r²SCAN": 3}}}}, {"charge": 0, "net_spin_μB": 1, "structure_in_HSE06": {"point_group_within_0.04_Å": "m", "in_words": "One P has 3 O at 1.59 to 1.62 Å, and lies 0.22 Å from a site of Si, which in the perfect crystal has 4 neighbours at a mean 1.62 Å. A site of O, which in the perfect crystal has 3 neighbours at a mean 2.01 Å, is empty, with 1 P at 1.47 Å, 1 Zr at 2.16 Å and 1 Zr at 2.32 Å from its middle. The largest moments, in μB, are 0.50 on Zr, 0.16 on Zr and 0.10 on P.", "nearest_atoms_Å": ["P 0.00 0.50 0.54", "O 0.00 1.74 -0.46", "O -1.18 0.79 1.61", "O 1.18 0.79 1.61", "Zr 0.00 -2.61 -1.00", "Zr 0.00 0.73 -2.51"]}, "Bader_charges_and_volumes_in_HSE06": "P +2.29 e and 11.7 Å³", "elastic_dipole_eV": {"HSE06": [-0.6, -1.6, -0.5, 2.5, 0.0, 0.0], "DD-r²SCAN": [-0.5, -2.1, -0.8, 2.5, 0.0, 0.0], "r²SCAN": [-0.7, -2.0, -0.5, 2.5, 0.0, 0.0]}, "relaxation_volume_Å3": {"HSE06": -0.7, "DD-r²SCAN": -0.8, "r²SCAN": -0.8}, "slopes_of_the_formation_energy": {"meV_per_%_of_biaxial_strain": {"(0 0 1)": {"HSE06": 19, "DD-r²SCAN": 20, "r²SCAN": 23}}, "meV_per_%_of_strain_under_uniaxial_stress": {"[1 0 0]": {"HSE06": 4, "DD-r²SCAN": 1, "r²SCAN": 4}, "[0 1 0]": {"HSE06": 14, "DD-r²SCAN": 18, "r²SCAN": 18}}}}, {"charge": -1, "net_spin_μB": 0, "structure_in_HSE06": {"point_group_within_0.1_Å": "m", "in_words": "One P has 3 O at 1.59 to 1.62 Å, and lies 0.30 Å from a site of Si, which in the perfect crystal has 4 neighbours at a mean 1.62 Å. A site of O, which in the perfect crystal has 3 neighbours at a mean 2.01 Å, is empty, with 1 P at 1.39 Å, 1 Zr at 1.49 Å and 1 Zr at 2.27 Å from its middle. The host's other largest moves are Zr by 0.64 Å.", "nearest_atoms_Å": ["P 0.00 -0.46 0.52", "Zr 0.00 1.93 -0.80", "O 0.00 -1.74 -0.43", "O 1.18 -0.73 1.59", "O -1.18 -0.73 1.59", "Zr 0.00 -0.71 -2.47"]}, "Bader_charges_and_volumes_in_HSE06": "P +2.25 e and 9.8 Å³", "elastic_dipole_eV": {"HSE06": [-1.2, -3.1, 1.8, 0.3, 0.0, 0.0], "DD-r²SCAN": [-0.8, -4.8, 1.8, 0.4, 0.0, 0.0], "r²SCAN": [-1.0, -4.7, 1.3, 0.5, 0.0, 0.0]}, "relaxation_volume_Å3": {"HSE06": -1.0, "DD-r²SCAN": -1.2, "r²SCAN": -1.4}, "relaxation_volume_with_the_Fermi_level_at_the_conduction_band_Å3": {"HSE06": -5.4, "DD-r²SCAN": -5.5, "r²SCAN": -5.8}, "slopes_of_the_formation_energy": {"meV_per_%_of_biaxial_strain": {"(0 0 1)": {"HSE06": 54, "DD-r²SCAN": 67, "r²SCAN": 65}}, "meV_per_%_of_strain_under_uniaxial_stress": {"[1 0 0]": {"HSE06": 16, "DD-r²SCAN": 11, "r²SCAN": 12}, "[0 1 0]": {"HSE06": 36, "DD-r²SCAN": 53, "r²SCAN": 50}}}}], "levels": [{"transition": "(+1/0)", "above_the_valence_band_eV": {"HSE06": 5.45, "DD-r²SCAN": 6.2, "r²SCAN": 4.54}, "growth_of_its_distance_from_the_valence_band_meV_per_GPa": {"HSE06": 20, "DD-r²SCAN": 19, "r²SCAN": 19}, "growth_of_its_distance_from_the_conduction_band_meV_per_GPa": {"HSE06": 8, "DD-r²SCAN": 8, "r²SCAN": 9}}, {"transition": "(0/-1)", "above_the_valence_band_eV": {"HSE06": 5.6, "DD-r²SCAN": 6.38, "r²SCAN": 4.76}, "growth_of_its_distance_from_the_valence_band_meV_per_GPa": {"HSE06": -2, "DD-r²SCAN": -3, "r²SCAN": -4}, "growth_of_its_distance_from_the_conduction_band_meV_per_GPa": {"HSE06": 29, "DD-r²SCAN": 30, "r²SCAN": 31}}], "agreement_of_the_methods": "Each of the defect's volumes and slopes has 3 methods. Of the 14 that aren't close to zero, they agree on every sign, and their range is a median 17% of the largest size. They agree on the order of the charges' volumes.", "series_in_HSE06": {"hydrostatic_pressure": {"volume_change_%": [-1.5, 0.0, 1.5], "pressure_GPa": [3.49, 0.0, -3.21], "band_gap_eV": [6.585, 6.493, 6.4], "charge_+1": {"change_in_formation_energy_meV": [-86, 0, 73], "the_same_at_the_conduction_band_meV": [6, 0, -21], "mean_distance_from_P_to_its_3_nearest_O_Å": [1.588, 1.592, 1.597], "mean_distance_from_an_empty_site_of_O_to_its_neighbours_Å": [1.983, 2.005, 2.027]}, "charge_0": {"change_in_formation_energy_meV": [-24, 0, 6], "mean_distance_from_P_to_its_3_nearest_O_Å": [1.609, 1.613, 1.617], "mean_distance_from_an_empty_site_of_O_to_its_neighbours_Å": [1.958, 1.983, 2.006]}, "charge_-1": {"change_in_formation_energy_meV": [-36, 0, 8], "mean_distance_from_P_to_its_3_nearest_O_Å": [1.607, 1.608, 1.609], "mean_distance_from_an_empty_site_of_O_to_its_neighbours_Å": [1.709, 1.719, 1.729]}, "(+1/0)_above_the_valence_band_eV": [5.513, 5.451, 5.384], "(0/-1)_above_the_valence_band_eV": [5.593, 5.605, 5.606]}, "biaxial_strain_on_(0 0 1)": {"strain_%": [-2.0, -1.0, 0.0, 1.0, 2.0], "stress_GPa": [-8.5, -4.03, 0.0, 3.61, 6.8], "volume_change_per_unit_strain": 1.37, "band_gap_eV": [6.677, 6.583, 6.493, 6.401, 6.307], "rise_of_the_valence_top_beyond_its_mean_slope_meV": [0, 2, 0, 2, 7], "charge_+1": {"change_in_formation_energy_meV": [-105, -36, 0, 16, 12], "the_same_at_the_conduction_band_meV": [78, 54, 0, -76, -175], "mean_distance_from_P_to_its_3_nearest_O_Å": [1.587, 1.59, 1.592, 1.593, 1.594], "mean_distance_from_an_empty_site_of_O_to_its_neighbours_Å": [1.971, 1.988, 2.005, 2.021, 2.037]}, "charge_0": {"change_in_formation_energy_meV": [-95, -33, 0, 6, -16], "mean_distance_from_P_to_its_3_nearest_O_Å": [1.607, 1.61, 1.613, 1.615, 1.616], "mean_distance_from_an_empty_site_of_O_to_its_neighbours_Å": [1.939, 1.962, 1.983, 2.003, 2.024]}, "charge_-1": {"change_in_formation_energy_meV": [-185, -76, 0, 36, 36], "mean_distance_from_P_to_its_3_nearest_O_Å": [1.606, 1.607, 1.608, 1.608, 1.608], "mean_distance_from_an_empty_site_of_O_to_its_neighbours_Å": [1.715, 1.718, 1.719, 1.719, 1.718]}, "(+1/0)_above_the_valence_band_eV": [5.461, 5.454, 5.451, 5.44, 5.423], "(0/-1)_above_the_valence_band_eV": [5.515, 5.561, 5.605, 5.635, 5.656]}, "uniaxial_stress_along_[1 0 0]_unless_another_is_named": {"strain_%": [-1.0, 0.0, 1.0], "stress_GPa": [-3.79, 0.0, 3.49], "volume_change_per_unit_strain": 0.65, "band_gap_eV": [6.536, 6.493, 6.449], "charge_+1": {"direction": ["[1 0 0]", null, "[0 1 0]"], "change_in_formation_energy_meV": [-26, 0, -7], "the_same_at_the_conduction_band_meV": [16, 0, -51], "mean_distance_from_P_to_its_3_nearest_O_Å": [1.592, 1.592, 1.593], "mean_distance_from_an_empty_site_of_O_to_its_neighbours_Å": [2.011, 2.005, 2.027]}, "charge_0": {"direction": ["[0 1 0]", null, "[1 0 0]"], "change_in_formation_energy_meV": [-25, 0, 3], "mean_distance_from_P_to_its_3_nearest_O_Å": [1.612, 1.613, 1.614], "mean_distance_from_an_empty_site_of_O_to_its_neighbours_Å": [1.96, 1.983, 1.979]}, "charge_-1": {"direction": ["[0 1 0]", null, "[1 0 0]"], "change_in_formation_energy_meV": [-51, 0, 10], "mean_distance_from_P_to_its_3_nearest_O_Å": [1.609, 1.608, 1.609], "mean_distance_from_an_empty_site_of_O_to_its_neighbours_Å": [1.718, 1.719, 1.719]}, "(+1/0)_above_the_valence_band_eV": [5.452, 5.451, 5.46], "(0/-1)_above_the_valence_band_eV": [5.579, 5.605, 5.612]}}, "run_times": ["HSE06 relaxation and search for lower states of the perfect supercell, in the DFT code (180 atoms): 40 s on one H100.", "HSE06 relaxation and search for lower states, in the DFT code, 3 runs (179 atoms): 36 to 147 s each on one H100.", "HSE06 relaxations and searches for lower states under strain of the perfect supercell, in the DFT code, 4 runs (180 atoms): 57 to 122 s each on one H200.", "HSE06 relaxations and searches for lower states under strain, in the DFT code, 3 runs (179 atoms): 241 to 634 s each on one H100.", "DD-r²SCAN relaxation and search for lower states of the perfect supercell, in the DFT code (180 atoms): 60 s on one H100.", "DD-r²SCAN relaxation and search for lower states, in the DFT code, 3 runs (179 atoms): 53 to 181 s each on one H100.", "r²SCAN relaxation and search for lower states of the perfect supercell, in the DFT code (180 atoms): 416 s on 8 vCPUs (AMD EPYC).", "r²SCAN relaxation and search for lower states, in the DFT code, 3 runs (179 atoms): 380 to 2,010 s each on 8 vCPUs (AMD EPYC 9755)."]}